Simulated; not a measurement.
{"material": "P4/mmm CoPt(001) on Pm-3m SrTiO₃(100)", "family": "metals on semiconductors and insulators", "design": {"substrate": "SrTiO3", "film": "CoPt", "fit": 1}, "method": "One abrupt interface between two stoichiometric slabs in vacuum, at 0 K, with the film strained to the substrate. Indices are on the axes of each space group's standard setting. Each crystal was relaxed beforehand in r²SCAN+rVV10 in VASP. The learned potential PET-MAD ranked its faces and endings, and with D3 chose the arrangement, and but for magnetic metals and some other magnets set the film's thinning and inner displacements and each slab's far face, which DFT holds as they are. r²SCAN+rVV10 in our DFT code (PAW, 480 eV, dipole correction) relaxed up to 6 Å on each side of the interface, and the same atoms of each slab alone, for up to three pairs of endings. The values are those of the pair with the highest work of separation less the cost of its two cuts, which is the potential's less what the bare slabs gain in DFT. Band edges are those of the unstrained bulk crystals in HSE06, plus any spin–orbit shift from r²SCAN in VASP, lined up by the atoms' potentials in each slab's middle, and followed to the interface along any field there.", "check_against_measurements": {"summary": "The barriers were compared with published measurements on 249 pairs, whatever face was measured and with a pair's two barriers related by its measured gap, and were 0.45 eV off for electrons and 0.53 for holes (root mean square), with the largest misses on wide gaps. Their differences between two substrates under one metal beat predicting none, though for electrons only narrowly without the gaps of over 5 eV, but those between two metals on one substrate didn't: they were 0.44 eV off against 0.38, though 70% of those measured at 0.2 eV or more had the right sign. The works were compared with those of 62 pairs, mostly from liquid drops on ceramics or glass and then raised by 28% (the median by which the solid metals' calculated surface energies exceed their liquids' measured surface tensions), and were 0.76 J/m² too high on average, most of all on nitrides, SiC and diamond, and their differences were worse than predicting none (1.04 against 0.54 J/m²). The dipole is unchecked. Where two metals' barriers were calculated to differ by 0.65 eV or more, the measured difference was typically a third of that, so a ranking of metals is the calculation's, and may not hold in real contacts. The 25 electron barriers that were calculated at 0.6 eV or less, with 1.5 eV or more for holes, were 0.5 eV too low on average. About a fifth of the library was added after this comparison: most of its magnets, ordered alloys and semimetals, every crystal of over 24 atoms, and those with Pr, Nd or a noble gas. Eleven electron barriers with those metals, seven of them Cr's, were then 0.77 eV off, or 0.43 without Cr on BN, which was 2.2 eV too low. Three more were stopped unfinished.", "properties": {"electron barrier": {"bar": "missed, with an error in a change of substrate of 0.63 eV, against a bar of 0.40 and 1.31 for predicting no change", "least_change_taken_as_resolved": "0.65 eV"}, "hole barrier": {"bar": "missed, with an error in a change of substrate of 0.80 eV, against a bar of 0.40 and 1.71 for predicting no change", "least_change_taken_as_resolved": "0.8 eV"}}, "failed": {"a barrier's change between two metals on one substrate": "an error of 0.44 eV, against a bar of 0.40 and 0.38 for predicting no change", "work of separation": "an error in a change of 1.04 J/m², against a bar of 0.45 and 0.54 for predicting no change"}}, "known_limit": "Against measurements of liquid metals on crystals with a gap, this method's works of separation did worse than predicting no change. They are those of ideal, clean faces, and can be many times the measured ones, above all on diamond, SiC and nitrides.", "warnings": ["Nothing tests how far the two crystals would react in time, or whether this interface could be grown. Other faces, endings or oxygen contents can give very different values."], "substrate": {"formula": "SrTiO3", "space_group": "Pm-3m", "lattice_lengths_A": [3.902, 3.902, 3.902], "face": "(100)", "cells_in_the_ending": 1, "outer_planes_before_relaxing": "TiO₂, SrO at 2.0 Å", "on_the_relaxed_bare_face": "each element's outermost atom lies at a depth of 0.0 Å for O, 0.1 Å for Ti and 1.8 Å for Sr", "hse06_gap_eV": 3.34, "r2scan_rvv10_gap_without_spin_orbit_coupling_eV": 2.27, "spin_orbit_coupling_included": true, "bare_ionisation_energy_eV": 7.14, "bare_electron_affinity_eV": 3.81}, "film": {"formula": "CoPt", "space_group": "P4/mmm", "lattice_lengths_A": [2.672, 2.672, 3.711], "face": "(001)", "cells_in_the_ending": 1, "outer_planes_before_relaxing": "Co, Pt at 1.9 Å", "on_the_relaxed_bare_face": "each element's outermost atom lies at a depth of 0.0 Å for Co and 1.7 Å for Pt", "note": "The lattice lengths are the unstrained crystal's, and the bare levels the strained film's.", "bare_work_function_eV": 4.39}, "fit": "2 cells of CoPt(001) on 1 of SrTiO₃(100), with [1-10] along [010], in 15.2 Å² and 41 atoms; the film is strained by +3.3% and +3.3% in the plane and −3.6% along its normal", "values": {"electron_barrier_eV": 0.67, "hole_barrier_eV": 2.67, "work_of_separation_J_per_m2": 2.9, "shortest_distance_across_A": 1.89, "interface_dipole_eV": -0.08}, "standard_errors": {}, "definitions": {"electron_barrier_eV": "The substrate's conduction edge less the Fermi level.", "hole_barrier_eV": "The Fermi level less the substrate's valence edge.", "work_of_separation_J_per_m2": "The energy to part the interface into two relaxed slabs, with the film still strained.", "shortest_distance_across_A": "The shortest distance between an atom of the substrate and one of the film.", "interface_dipole_eV": "How far joining raises the film's levels against the substrate's, from where a common vacuum level puts them."}, "search": ["the learned potential PET-MAD, with D3's dispersion, relaxed 32 placings of 4 pairs of endings, and has a work of separation of 3.28 J/m² for this one", "SrTiO₃ ends, before relaxing and in one cell of its face, in TiO₂, SrO at 2.0 Å", "CoPt ends, before relaxing and in one cell of its face, in Co, Pt at 1.9 Å", "the potential has no spin, and was given Ni in place of Co", "in the search, ferromagnetic CoPt kept its bulk's structure throughout"], "other_endings": ["in the same DFT with CoPt ending in Pt, Co at 1.9 Å, which ranks 1.12 J/m² behind: electron barrier 0.63 eV, hole barrier 2.71 eV, dipole +0.85 eV and work of separation 1.68 J/m², with a bare work function of 5.28 eV for CoPt and Pt–O nearest across (its joined cell's furthest atom, of O, moved 0.13 Å)"], "bonding": "shortest distance across 1.89 Å (Co–O, the film's atom first); contacts within 1.17 times their covalent radii and 0.7 Å of both atoms' shortest: Co–O 13.1 per nm² at 1.89–1.92 Å", "structure": {"cell_A": [[3.902, 0.0, 0.0], [0.0, 3.902, 0.0], [0.0, 0.0, 46.08]], "symbols": "Sr O Ti O O Sr O Ti O O Sr O Ti O O Sr O Ti O O Sr O Ti O O Pt Co Pt Co Pt Co Pt Co Pt Co Pt Co Pt Co Pt Co", "substrate_atoms": 25, "positions_from_the_learned_potential_A": [[0.0, 0.0, 7.32], [1.95, 1.95, 7.12], [1.95, 1.95, 9.02], [3.9, 1.95, 9.06], [1.95, 3.9, 9.06], [0.0, 0.0, 11.07], [1.95, 1.95, 11.03], [1.95, 1.95, 12.96], [0.0, 1.95, 12.96], [1.95, 0.0, 12.96], [0.0, 0.0, 14.91], [1.95, 1.95, 14.91], [1.95, 1.95, 16.87], [0.0, 1.95, 16.87], [1.95, 0.0, 16.87], [0.0, 0.0, 18.82], [1.95, 1.95, 18.82], [1.94, 1.95, 20.75], [0.0, 1.95, 20.76], [1.96, 3.9, 20.76], [3.9, 3.9, 22.71], [1.95, 1.95, 22.71], [1.95, 1.95, 24.63], [0.0, 1.95, 24.58], [1.95, 0.0, 24.58], [3.9, 0.0, 38.96], [3.9, 1.96, 37.17], [3.9, 0.0, 35.39], [3.9, 1.96, 33.6], [3.9, 0.0, 31.81], [3.9, 1.96, 30.02], [3.9, 0.0, 28.23], [3.9, 1.96, 26.44], [1.95, 1.96, 38.96], [1.95, 0.0, 37.17], [1.95, 1.96, 35.39], [1.95, 0.0, 33.6], [1.95, 1.96, 31.81], [1.95, 0.0, 30.02], [1.95, 1.96, 28.23], [1.95, 0.0, 26.44]], "relaxed_positions_A": [[0.0, 0.0, 7.32], [1.95, 1.95, 7.12], [1.95, 1.95, 9.02], [3.9, 1.95, 9.06], [1.95, 3.9, 9.06], [0.0, 0.0, 11.07], [1.95, 1.95, 11.03], [1.95, 1.95, 12.96], [0.0, 1.95, 12.96], [1.95, 0.0, 12.96], [0.0, 0.0, 14.91], [1.95, 1.95, 14.91], [1.95, 1.95, 16.87], [0.0, 1.95, 16.87], [1.95, 0.0, 16.87], [0.0, 0.0, 18.82], [1.95, 1.95, 18.82], [1.95, 1.95, 20.76], [-0.0, 1.95, 20.76], [1.95, 3.9, 20.76], [3.9, 3.9, 22.7], [1.95, 1.95, 22.7], [1.96, 1.95, 24.64], [-0.0, 1.95, 24.61], [1.94, 0.0, 24.6], [3.91, 0.0, 38.95], [3.91, 1.95, 37.16], [3.91, 0.0, 35.37], [3.91, 1.95, 33.58], [3.91, 0.0, 31.79], [3.91, 1.95, 30.01], [3.91, 0.0, 28.22], [3.94, 1.95, 26.5], [1.96, 1.95, 38.95], [1.96, 0.0, 37.16], [1.96, 1.95, 35.37], [1.96, 0.0, 33.58], [1.96, 1.95, 31.79], [1.94, 0.0, 30.03], [1.96, 1.95, 28.22], [1.92, 0.0, 26.52]], "largest_force_eV_per_A": 0.247}, "run_times": ["structure search with the learned potential PET-MAD and D3 (41 atoms): 113 s on 16 vCPUs (Intel Xeon).", "r²SCAN+rVV10 potentials and edges of a bulk crystal in our DFT code (5 atoms): 4 s on 16 vCPUs (AMD EPYC).", "HSE06 band edges of a bulk crystal in our DFT code (5 atoms): 5 s on 16 vCPUs (Intel Xeon).", "r²SCAN+rVV10 relaxation of a slab in our DFT code, 5 runs (16 to 41 atoms): 28 to 1,269 s each on 16 vCPUs (AMD EPYC, Intel Xeon).", "r²SCAN+rVV10 single point of a slab in our DFT code, 5 runs (16 to 41 atoms): 59 to 710 s each on 16 vCPUs (Intel Xeon)."]}